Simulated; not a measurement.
{"formula": "K4EuGe2Se6", "space_group": "C2", "property": "effective masses", "method": {"name": "r²SCAN+rVV10 without spin–orbit coupling or phonons, as the bare bands' conductivity masses, averaged over each edge's carriers at 300 K", "program": "The DFT code and BoltzTraP2 26.3.1", "known_error": "We have no test on magnets or on bands as narrow as its holes', whose masses depend strongly on the functional, and whose real carriers often hop as small polarons."}, "notes": ["A carrier's mass is the harmonic mean over directions.", "The distance to the next band is the least at one k-point, among the states within 0.1 eV of the edge.", "A density-of-states mass is that of one band with both spins which would hold as many carriers.", "Spin–orbit coupling on its heavy atoms can change the masses markedly.", "The moments are held in their order, which a real crystal may have lost at 300 K. Another order, even of nearly the same energy, can halve or double a heavy mass.", "Values are capped at 50 mₑ. A heavier mass is only rough, and the interpolation's noise can make it far too light.", "r²SCAN+rVV10 puts europium's filled 4f states too high, so the holes here may be theirs where a real crystal's aren't.", "Coordinates of k are in the reciprocal axes of the conventional cell.", "The remaining notes are on the crystal's structure and ground state.", "r²SCAN can make the volume of a compound of divalent Eu 5% too small.", "r²SCAN puts europium's filled 4f states too high, so the real gap may be much wider than r²SCAN's.", "r²SCAN+rVV10 can choose the wrong magnetic order, or give one to a crystal that really has none."], "caution": "Some of these results are doubtful; see the notes after them.", "values": {"electron_mass_mₑ": 0.88, "electron_masses_by_direction_mₑ": {"at 7° from the normal to the bc plane": 0.66, "along b": 0.78, "at 7° from c": 1.7}, "electron_density_of_states_mass_mₑ": 0.74, "effective_density_of_conduction_states_at_300_K_per_cm3": 1.6e+19, "conduction_bottom_at": "zone-boundary point k = (0, 0, 0.5)", "distance_to_the_next_conduction_band_of_its_spin_eV": 0.62, "distance_to_the_conduction_bottom_of_the_other_spin_eV": 0.02, "hole_mass_mₑ": "over 50", "hole_masses_by_direction_mₑ": {"along a": "over 50", "along b": "over 50", "normal to the ab plane": "over 50"}, "hole_density_of_states_mass_mₑ": 29, "effective_density_of_valence_states_at_300_K_per_cm3": 4e+21, "valence_top_at": "Γ", "distance_to_the_next_valence_band_of_its_spin_eV": 0.0, "distance_to_the_valence_top_of_the_other_spin_eV": 2.07}, "structure": {"cell": {"a": 7.418, "b": 12.792, "c": 8.556, "beta": 106.7}, "sites": [["K", "2a", 0, 0, 0], ["K", "2a", 0, 0.3081, 0], ["K", "2a", 0, 0.6428, 0], ["K", "2b", 0, 0.1515, 0.5], ["Eu", "2b", 0, 0.482, 0.5], ["Ge", "4c", 0.0486, 0.8184, 0.6485], ["Se", "4c", 0.2129, 0.658, 0.728], ["Se", "4c", 0.2266, 0.8293, 0.2631], ["Se", "4c", 0.2487, 0.9655, 0.7334]], "relaxed_in": "r²SCAN+rVV10", "starting_structure": "a guess, made by putting other elements into another crystal's structure, and relaxing or resizing it with learned potentials"}, "ground_state": {"method": "r²SCAN+rVV10", "program": "dft", "energy_above_hull_meV_per_atom": 0, "magnetic_order": "ferromagnetic", "kind_of_order_is_decided_in_this_method": false}, "notes_on_the_results": {"notes": ["The valence band comes within 0.02 eV of its top at the zone-boundary point k = (0, 0, 0.5) too.", "Holes, whose edge lies at Γ: 170 mₑ along a, 170 along b and 1700 normal to the ab plane, with a harmonic mean of 240. Their band comes within 0.02 eV of that edge at the zone-boundary point k = (0, 0, 0.5), where the gap counts as direct. Their density-of-states mass, that of one band with both spins which would hold as many carriers as all their valleys do, is 29.4 mₑ. Two bands of one spin meet at the edge, to within 5 meV. The other spin's edge lies about 2.07 eV lower.", "The gap of these bands, 0.43 eV, is well under HSE06's, 2.09, so their edges may be other states than the real ones, or have other shapes.", "The remaining notes are on the crystal's structure and ground state.", "The magnetic order is undecided, since the lowest states are too close to rank with confidence. The spins lie 7.4 Å or more apart and hardly couple, so they would be paramagnetic at all but the lowest temperatures."]}, "run_times": {"this_property": ["r²SCAN+rVV10 single point with band energies, 6 runs (13 atoms, 96 k-points, spin-polarised): from 20 s (bands at 1 k-point) to 1.9 min (bands at 320 k-points) on 16 vCPUs (AMD EPYC), summing to 6.8 min.", "BoltzTraP2, band interpolation and Boltzmann transport (13 atoms, 10 bands, 340 irreducible k-points): 9 s on 4 vCPUs (AMD EPYC).", "Together these used 1.8 vCPU-hours."]}}